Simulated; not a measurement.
{"material": "Pm-3m BaZrO₃(100) on Pnma SrZrO₃(010)", "family": "junctions of semiconductors and insulators", "design": {"substrate": "SrZrO3", "film": "BaZrO3", "fit": 1}, "method": "One abrupt interface between two stoichiometric slabs in vacuum, at 0 K, with the film strained to the substrate. Indices are on the axes of each space group's standard setting. Each crystal was relaxed beforehand in r²SCAN+rVV10 in VASP. The learned potential PET-MAD ranked its faces and endings, and with D3 chose the arrangement, and but for magnetic metals and some other magnets set the film's thinning and inner displacements and each slab's far face, which DFT holds as they are. r²SCAN+rVV10 in our DFT code (PAW, 480 eV, dipole correction) relaxed up to 6 Å on each side of the interface, and the same atoms of each slab alone, for up to three pairs of endings. The values are those of the pair with the highest work of separation less the cost of its two cuts, which is the potential's less what the bare slabs gain in DFT. Band edges are those of the unstrained bulk crystals in HSE06, plus any spin–orbit shift from r²SCAN in VASP, lined up by the atoms' potentials in each slab's middle, and followed to the interface along any field there.", "check_against_measurements": {"summary": "The valence offsets were compared with published measurements on 103 pairs, whatever face was measured, and the conduction offsets on 40, many of them derived from measured gaps. They were 0.91 and 0.93 eV off (root mean square). Half of the valence offsets were within 0.38 eV, but 19 missed by over 1 eV, and the worst by 3.9 eV. Sorted afterwards, those with a face that is said to be made neutral by a partly filled plane, or with a warning of a field, did no better than predicting no change, and those with a gap of over 6 eV were about 1.2 eV off. The work and the dipole are unchecked. About a fifth of the library was added after this comparison: most of its magnets, ordered alloys and semimetals, every crystal of over 24 atoms, and those with Pr, Nd or a noble gas.", "properties": {"valence offset": {"bar": "missed, with a mean error in a change of 0.92 eV, against a bar of 0.35 and 1.76 for predicting no change", "least_change_taken_as_resolved": "0.95 eV"}, "conduction offset": {"bar": "missed, with a mean error in a change of 0.70 eV, against a bar of 0.35 and 1.42 for predicting no change", "least_change_taken_as_resolved": "0.95 eV"}}}, "warnings": ["Nothing tests how far the two crystals would react in time, or whether this interface could be grown. Other faces, endings or oxygen contents can give very different values."], "substrate": {"formula": "SrZrO3", "space_group": "Pnma", "lattice_lengths_A": [5.826, 8.203, 5.782], "face": "(010)", "cells_in_the_ending": 1, "outer_planes_before_relaxing": "Sr₂O₂, O₂ at 1.7 Å, Zr₂ at 2.1 Å, O₂ at 2.4 Å", "on_the_relaxed_bare_face": "each element's outermost atom lies at a depth of 0.0 Å for O, 0.2 Å for Sr and 2.0 Å for Zr", "hse06_gap_eV": 5.3, "r2scan_rvv10_gap_without_spin_orbit_coupling_eV": 4.28, "spin_orbit_coupling_included": true, "bare_ionisation_energy_eV": 5.27, "bare_electron_affinity_eV": -0.03}, "film": {"formula": "BaZrO3", "space_group": "Pm-3m", "lattice_lengths_A": [4.195, 4.195, 4.195], "face": "(100)", "cells_in_the_ending": 1, "outer_planes_before_relaxing": "ZrO₂, BaO at 2.1 Å", "on_the_relaxed_bare_face": "each element's outermost atom lies at a depth of 0.0 Å for O, 0.1 Å for Zr and 2.0 Å for Ba", "note": "The lattice lengths are the unstrained crystal's, and the bare levels the strained film's.", "hse06_gap_eV": 4.68, "r2scan_rvv10_gap_without_spin_orbit_coupling_eV": 3.74, "spin_orbit_coupling_included": true, "bare_ionisation_energy_eV": 6.28, "bare_electron_affinity_eV": 1.6}, "fit": "2 cells of BaZrO₃(100) on 1 of SrZrO₃(010), with [01-1] along [001], in 33.7 Å² and 100 atoms; the film is strained by −1.8% and −2.5% in the plane and +1.3% along its normal", "values": {"valence_offset_eV": 0.37, "conduction_offset_eV": -0.25, "work_of_separation_J_per_m2": 2.82, "shortest_distance_across_A": 2.08, "interface_dipole_eV": 1.38, "alignment": "straddling (type I), with the lower conduction edge in BaZrO₃ and the higher valence edge in BaZrO₃"}, "standard_errors": {}, "definitions": {"valence_offset_eV": "The film's valence edge less the substrate's.", "conduction_offset_eV": "The film's conduction edge less the substrate's.", "work_of_separation_J_per_m2": "The energy to part the interface into two relaxed slabs, with the film still strained.", "shortest_distance_across_A": "The shortest distance between an atom of the substrate and one of the film.", "interface_dipole_eV": "How far joining raises the film's levels against the substrate's, from where a common vacuum level puts them."}, "search": ["the learned potential PET-MAD, with D3's dispersion, relaxed 32 placings of 4 pairs of endings, and has a work of separation of 2.86 J/m² for this one", "SrZrO₃ ends, before relaxing and in one cell of its face, in Sr₂O₂, O₂ at 1.7 Å, Zr₂ at 2.1 Å, O₂ at 2.4 Å", "BaZrO₃ ends, before relaxing and in one cell of its face, in ZrO₂, BaO at 2.1 Å"], "other_endings": ["in the same DFT with SrZrO₃ ending in O₂, Zr₂ at 0.3 Å, O₂ at 0.6 Å, Sr₂O₂ at 2.4 Å and BaZrO₃ ending in BaO, ZrO₂ at 2.1 Å, which ranks 0.17 J/m² behind: valence offset +0.16 eV, conduction offset −0.46 eV, dipole −2.02 eV and work of separation 2.60 J/m², with a bare ionisation energy of 6.74 eV for SrZrO₃, a bare ionisation energy of 4.56 eV for BaZrO₃ and O–Zr nearest across (its joined cell's furthest atom, of O, moved 0.23 Å)", "in the same DFT with SrZrO₃ ending in O₂, Zr₂ at 0.3 Å, O₂ at 0.6 Å, Sr₂O₂ at 2.4 Å, which ranks 0.60 J/m² behind: valence offset +0.35 eV, conduction offset −0.27 eV, dipole −0.10 eV and work of separation 2.21 J/m², with a bare ionisation energy of 6.74 eV for SrZrO₃ and Zr–O nearest across (its joined cell's furthest atom, of O, moved 0.69 Å)"], "bonding": "shortest distance across 2.08 Å (Zr–O, the film's atom first); contacts within 1.17 times their covalent radii and 0.7 Å of both atoms' shortest: Zr–O 5.9 per nm² at 2.08 Å, O–Sr 17.8 per nm² at 2.61–2.86 Å", "structure": {"cell_A": [[5.782, 0.0, 0.0], [0.0, 5.826, 0.0], [0.0, 0.0, 53.76]], "symbols": "O O Zr Zr O O Sr Sr O O O O Zr Zr O O Sr Sr O O O O Zr Zr O O Sr Sr O O O O Zr Zr O O Sr Sr O O O O Zr Zr O O Sr Sr O O Ba O Zr O O Ba O Zr O O Ba O Zr O O Ba O Zr O O Ba O Zr O O Ba O Zr O O Ba O Zr O O Ba O Zr O O Ba O Zr O O Ba O Zr O O", "substrate_atoms": 50, "positions_from_the_learned_potential_A": [[4.19, 1.31, 7.01], [4.48, 4.22, 7.01], [2.96, 2.94, 7.28], [5.71, 0.02, 7.28], [1.54, 4.45, 7.51], [1.35, 1.54, 7.51], [2.83, 0.13, 9.13], [0.06, 3.05, 9.13], [3.3, 2.83, 9.24], [5.37, 5.74, 9.24], [1.23, 1.67, 10.96], [1.67, 4.58, 10.96], [0.01, 5.81, 11.3], [2.88, 2.9, 11.29], [4.55, 4.15, 11.59], [4.12, 1.24, 11.59], [2.93, 5.65, 13.33], [5.75, 2.74, 13.33], [2.47, 3.02, 13.33], [0.42, 0.11, 13.33], [4.12, 1.24, 15.07], [4.55, 4.15, 15.07], [2.89, 2.91, 15.38], [0.0, 0.0, 15.38], [1.66, 4.59, 15.7], [1.23, 1.67, 15.7], [2.86, 0.18, 17.43], [0.04, 3.09, 17.43], [3.31, 2.81, 17.43], [5.36, 5.72, 17.43], [1.23, 1.67, 19.17], [1.66, 4.59, 19.17], [0.0, 0.0, 19.48], [2.89, 2.91, 19.48], [4.55, 4.15, 19.8], [4.12, 1.24, 19.8], [2.93, 5.64, 21.54], [5.75, 2.73, 21.54], [2.46, 3.03, 21.52], [0.43, 0.12, 21.52], [4.12, 1.24, 23.26], [4.55, 4.16, 23.25], [2.88, 2.91, 23.57], [0.01, 5.82, 23.57], [1.67, 4.6, 23.88], [1.21, 1.69, 23.88], [2.87, 0.17, 25.65], [0.02, 3.09, 25.65], [3.28, 2.81, 25.61], [5.4, 5.71, 25.61], [0.0, 2.89, 46.64], [5.78, 5.79, 46.75], [5.78, 5.8, 44.69], [1.44, 1.43, 44.67], [4.33, 1.42, 44.66], [0.0, 2.89, 42.5], [0.0, 5.8, 42.52], [5.78, 5.8, 40.41], [1.44, 1.43, 40.41], [4.34, 1.43, 40.41], [5.78, 2.89, 38.28], [5.78, 5.8, 38.28], [5.78, 5.8, 36.16], [1.44, 1.43, 36.16], [4.34, 1.43, 36.16], [5.78, 2.89, 34.03], [5.78, 5.8, 34.03], [0.01, 5.8, 31.92], [1.58, 1.3, 31.95], [4.45, 1.54, 31.87], [5.78, 2.88, 29.82], [0.12, 5.82, 29.78], [5.76, 0.02, 27.67], [1.25, 1.65, 27.43], [4.11, 1.23, 27.82], [2.9, 5.8, 46.64], [2.89, 2.88, 46.75], [2.89, 2.89, 44.69], [4.33, 4.34, 44.67], [1.44, 4.34, 44.66], [2.89, 5.8, 42.5], [2.89, 2.89, 42.52], [2.89, 2.89, 40.41], [4.34, 4.34, 40.41], [1.44, 4.34, 40.41], [2.89, 5.8, 38.28], [2.89, 2.89, 38.28], [2.89, 2.89, 36.16], [4.34, 4.34, 36.16], [1.44, 4.34, 36.16], [2.89, 5.8, 34.03], [2.89, 2.89, 34.03], [2.88, 2.89, 31.92], [4.22, 4.46, 31.86], [1.31, 4.21, 31.95], [2.89, 5.8, 29.82], [2.77, 2.9, 29.78], [2.91, 2.93, 27.67], [4.57, 4.14, 27.83], [1.64, 4.57, 27.44]], "relaxed_positions_A": [[4.19, 1.31, 7.01], [4.48, 4.22, 7.01], [2.96, 2.94, 7.28], [5.71, 0.02, 7.28], [1.54, 4.45, 7.51], [1.35, 1.54, 7.51], [2.83, 0.13, 9.13], [0.06, 3.05, 9.13], [3.3, 2.83, 9.24], [5.37, 5.74, 9.24], [1.23, 1.67, 10.96], [1.67, 4.58, 10.96], [0.01, 5.81, 11.3], [2.88, 2.9, 11.29], [4.55, 4.15, 11.59], [4.12, 1.24, 11.59], [2.93, 5.65, 13.33], [5.75, 2.74, 13.33], [2.47, 3.02, 13.33], [0.42, 0.11, 13.33], [4.12, 1.24, 15.07], [4.55, 4.15, 15.07], [2.89, 2.91, 15.38], [0.0, 0.0, 15.38], [1.66, 4.59, 15.7], [1.23, 1.67, 15.7], [2.86, 0.18, 17.43], [0.04, 3.09, 17.43], [3.31, 2.81, 17.43], [5.36, 5.72, 17.43], [1.23, 1.67, 19.17], [1.66, 4.59, 19.17], [0.0, 0.0, 19.48], [2.89, 2.91, 19.48], [4.55, 4.15, 19.8], [4.12, 1.24, 19.8], [2.93, 5.64, 21.53], [5.75, 2.73, 21.53], [2.46, 3.02, 21.53], [0.43, 0.11, 21.53], [4.12, 1.24, 23.27], [4.56, 4.15, 23.27], [2.88, 2.91, 23.57], [0.01, 5.82, 23.57], [1.67, 4.6, 23.89], [1.22, 1.68, 23.89], [2.87, 0.17, 25.64], [0.02, 3.08, 25.64], [3.27, 2.82, 25.62], [5.4, 5.72, 25.62], [0.01, 2.89, 46.66], [5.78, 5.79, 46.78], [5.78, 5.8, 44.71], [1.44, 1.43, 44.69], [4.33, 1.42, 44.69], [0.0, 2.89, 42.52], [0.0, 5.8, 42.54], [5.78, 5.8, 40.43], [1.45, 1.43, 40.43], [4.34, 1.43, 40.43], [5.78, 2.89, 38.31], [5.78, 5.8, 38.31], [5.78, 5.8, 36.18], [1.45, 1.43, 36.18], [4.34, 1.43, 36.18], [5.78, 2.89, 34.06], [5.78, 5.8, 34.06], [0.01, 5.8, 31.93], [1.6, 1.27, 31.98], [4.47, 1.57, 31.89], [5.78, 2.88, 29.82], [0.12, 5.82, 29.8], [5.76, 0.02, 27.67], [1.24, 1.66, 27.46], [4.11, 1.23, 27.84], [2.9, 5.8, 46.66], [2.89, 2.88, 46.78], [2.89, 2.89, 44.71], [4.33, 4.34, 44.69], [1.44, 4.34, 44.69], [2.89, 5.8, 42.52], [2.89, 2.88, 42.54], [2.89, 2.89, 40.43], [4.34, 4.34, 40.43], [1.45, 4.34, 40.43], [2.89, 5.8, 38.31], [2.89, 2.89, 38.31], [2.89, 2.89, 36.18], [4.34, 4.34, 36.18], [1.45, 4.34, 36.18], [2.89, 5.8, 34.06], [2.89, 2.89, 34.06], [2.88, 2.89, 31.93], [4.2, 4.48, 31.89], [1.29, 4.19, 31.98], [2.9, 5.8, 29.82], [2.77, 2.91, 29.8], [2.91, 2.93, 27.67], [4.56, 4.14, 27.84], [1.65, 4.57, 27.46]], "largest_force_eV_per_A": 0.023}, "notes_on_the_results": {"warnings": ["In the slab of BaZrO₃, the elements' potentials have shifted from the bulk's by amounts that differ by 0.35 eV, and their mean places its edges."]}, "run_times": ["structure search with the learned potential PET-MAD and D3 (100 atoms): 170 s on 16 vCPUs (Intel Xeon).", "r²SCAN+rVV10 potentials and edges of a bulk crystal in our DFT code, 2 runs (5 to 20 atoms): 5 to 7 s each on 16 vCPUs (AMD EPYC).", "HSE06 band edges of a bulk crystal in our DFT code (20 atoms): 8 s on 60 vCPUs (AMD EPYC).", "HSE06 band edges of a bulk crystal in our DFT code (5 atoms): 5 s on 16 vCPUs (AMD EPYC).", "r²SCAN+rVV10 relaxation of a slab in our DFT code, 7 runs (50 to 100 atoms): 33 to 445 s each on 16 vCPUs (AMD EPYC, Intel Xeon).", "r²SCAN+rVV10 single point of a slab in our DFT code, 7 runs (50 to 100 atoms): 17 to 139 s each on 16 vCPUs (AMD EPYC, Intel Xeon)."]}